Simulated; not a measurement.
{"series": "Wet etching by H₃O⁺ (hydrolysis), with 3 further water molecules: Si–Si bonds of a centre with H in cages cut from silicon", "what_changes": "the site", "about": "These values are gathered from the members' own records, and the series may have further members that aren't given here. A pair of members is compared in the methods that have both. The methods disagree on it if two put it in opposite orders, each by more than any stated margin, and it's otherwise too close to tell if one is within that margin. Signs are counted likewise. A percentage is null where the mean size is within the margin. Agreement between methods doesn't show that they're right.", "quantities": [{"quantity": "the free-energy barrier at 25 °C, in kJ/mol, as the largest rise from the separate reactants, their complex or an intermediate", "methods_and_checks": ["Each cluster is a free molecule, whose name gives the bond that breaks after a dash, or as atoms 1 and 2 of its SMILES, and one step's rate isn't a film's etch rate. The functionals' values are def2-TZVPD single points by PySCF 2.15.1, in SMD water unless another continuum is named, on B3LYP-D4's structures, which a learned potential proposed, and with B3LYP-D4's vibrations. Any CCSD(T) is Psi4 1.11's DLPNO, with MP2's correction to the basis limit and ωB97M-V's solvation. The separate reactants are the cluster alone, and the etchant with its waters, each at 1 mol/L but for water, which is pure. Every method's barrier is along the path whose top is the lowest found by ωB97M-V, though it may start from a minimum beside that path, and every method's highest free energy is on that same path, which needn't be the lowest by the other methods. These calculations missed their check against measurements. ωB97M-V's barriers are 13 kJ/mol (17%) off on average for molecules in water, and order 49 of 53 clearly different pairs rightly, but its differences are about as far off as the measured ones are large. Against films' etch rates it's 27 kJ/mol (30%) off for Si, Ge and their compounds, and 44 (54%) too low for metals' oxides. It orders only 24 of 35 clear pairs of films rightly, and wrongly makes nitride faster than silica in dilute HF, and Ge slower than Si in H₂O₂.", "H₃O⁺ has to stay beside the bond, and one of its own few waters attacks, so its barrier is probably higher than in a bath. ", "Water's own path also runs in such a bath, so a barrier above water's doesn't mean that this etchant slows the step."], "members": [{"member": "SiH–Si at a corner of a ten-atom cage cut from silicon and capped with H, as on a (111) face", "note": "Direct.", "PBE0-D3(BJ)": 195.3, "r²SCAN-D4": 190.9, "LC-ωPBE-D3(BJ)": 205.1, "ωB97M-V in C-PCM": 204.3}, {"member": "SiH₂–Si on an edge of a ten-atom cage cut from silicon and capped with H, as on a (100) face", "note": "Direct.", "PBE0-D3(BJ)": 170.8, "r²SCAN-D4": 166.2, "LC-ωPBE-D3(BJ)": 181.8, "ωB97M-V in C-PCM": 190.2}]}, {"quantity": "the path's highest free energy above the separate reactants at 25 °C, in kJ/mol", "methods_and_checks": ["Each cluster is a free molecule, whose name gives the bond that breaks after a dash, or as atoms 1 and 2 of its SMILES, and one step's rate isn't a film's etch rate. The functionals' values are def2-TZVPD single points by PySCF 2.15.1, in SMD water unless another continuum is named, on B3LYP-D4's structures, which a learned potential proposed, and with B3LYP-D4's vibrations. Any CCSD(T) is Psi4 1.11's DLPNO, with MP2's correction to the basis limit and ωB97M-V's solvation. The separate reactants are the cluster alone, and the etchant with its waters, each at 1 mol/L but for water, which is pure. Every method's barrier is along the path whose top is the lowest found by ωB97M-V, though it may start from a minimum beside that path, and every method's highest free energy is on that same path, which needn't be the lowest by the other methods. These calculations missed their check against measurements. ωB97M-V's barriers are 13 kJ/mol (17%) off on average for molecules in water, and order 49 of 53 clearly different pairs rightly, but its differences are about as far off as the measured ones are large. Against films' etch rates it's 27 kJ/mol (30%) off for Si, Ge and their compounds, and 44 (54%) too low for metals' oxides. It orders only 24 of 35 clear pairs of films rightly, and wrongly makes nitride faster than silica in dilute HF, and Ge slower than Si in H₂O₂.", "H₃O⁺ has to stay beside the bond, and one of its own few waters attacks, so its barrier is probably higher than in a bath. ", "Water's own path also runs in such a bath, so a barrier above water's doesn't mean that this etchant slows the step."], "members": [{"member": "SiH–Si at a corner of a ten-atom cage cut from silicon and capped with H, as on a (111) face", "PBE0-D3(BJ)": 195.3, "r²SCAN-D4": 190.9, "LC-ωPBE-D3(BJ)": 205.1, "ωB97M-V in C-PCM": 204.3}, {"member": "SiH₂–Si on an edge of a ten-atom cage cut from silicon and capped with H, as on a (100) face", "PBE0-D3(BJ)": 170.8, "r²SCAN-D4": 166.2, "LC-ωPBE-D3(BJ)": 181.8, "ωB97M-V in C-PCM": 190.2}]}]}